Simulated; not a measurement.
{"material": "Fm-3m Al(100) on C2/m Ga₂O₃(100)", "family": "metals on semiconductors and insulators", "design": {"substrate": "Ga2O3", "film": "Al", "fit": 1}, "method": "One abrupt interface between two stoichiometric slabs in vacuum, at 0 K, with the film strained to the substrate. Indices are on the axes of each space group's standard setting. Each crystal was relaxed beforehand in r²SCAN+rVV10 in VASP. The learned potential PET-MAD ranked its faces and endings, and with D3 chose the arrangement, and but for magnetic metals and some other magnets set the film's thinning and inner displacements and each slab's far face, which DFT holds as they are. r²SCAN+rVV10 in our DFT code (PAW, 480 eV, dipole correction) relaxed up to 6 Å on each side of the interface, and the same atoms of each slab alone, for up to three pairs of endings. The values are those of the pair with the highest work of separation less the cost of its two cuts, which is the potential's less what the bare slabs gain in DFT. Band edges are those of the unstrained bulk crystals in HSE06, plus any spin–orbit shift from r²SCAN in VASP, lined up by the atoms' potentials in each slab's middle, and followed to the interface along any field there.", "check_against_measurements": {"summary": "The barriers were compared with published measurements on 249 pairs, whatever face was measured and with a pair's two barriers related by its measured gap, and were 0.45 eV off for electrons and 0.53 for holes (root mean square), with the largest misses on wide gaps. Their differences between two substrates under one metal beat predicting none, though for electrons only narrowly without the gaps of over 5 eV, but those between two metals on one substrate didn't: they were 0.44 eV off against 0.38, though 70% of those measured at 0.2 eV or more had the right sign. The works were compared with those of 62 pairs, mostly from liquid drops on ceramics or glass and then raised by 28% (the median by which the solid metals' calculated surface energies exceed their liquids' measured surface tensions), and were 0.76 J/m² too high on average, most of all on nitrides, SiC and diamond, and their differences were worse than predicting none (1.04 against 0.54 J/m²). The dipole is unchecked. Where two metals' barriers were calculated to differ by 0.65 eV or more, the measured difference was typically a third of that, so a ranking of metals is the calculation's, and may not hold in real contacts. The 25 electron barriers that were calculated at 0.6 eV or less, with 1.5 eV or more for holes, were 0.5 eV too low on average. About a fifth of the library was added after this comparison: most of its magnets, ordered alloys and semimetals, every crystal of over 24 atoms, and those with Pr, Nd or a noble gas. Eleven electron barriers with those metals, seven of them Cr's, were then 0.77 eV off, or 0.43 without Cr on BN, which was 2.2 eV too low. Three more were stopped unfinished.", "properties": {"electron barrier": {"bar": "missed, with an error in a change of substrate of 0.63 eV, against a bar of 0.40 and 1.31 for predicting no change", "least_change_taken_as_resolved": "0.65 eV"}, "hole barrier": {"bar": "missed, with an error in a change of substrate of 0.80 eV, against a bar of 0.40 and 1.71 for predicting no change", "least_change_taken_as_resolved": "0.8 eV"}}, "failed": {"a barrier's change between two metals on one substrate": "an error of 0.44 eV, against a bar of 0.40 and 0.38 for predicting no change", "work of separation": "an error in a change of 1.04 J/m², against a bar of 0.45 and 0.54 for predicting no change"}}, "warnings": ["Nothing tests how far the two crystals would react in time, or whether this interface could be grown. Other faces, endings or oxygen contents can give very different values."], "caution": "Some of these results are doubtful; see the notes after them.", "substrate": {"formula": "Ga2O3", "space_group": "C2/m", "lattice_lengths_A": [12.235, 3.04, 5.807], "face": "(100)", "cells_in_the_ending": 1, "outer_planes_before_relaxing": "GaO₂, Ga at 1.0 Å, O₂ at 2.1 Å", "on_the_relaxed_bare_face": "each element's outermost atom lies at a depth of 0.0 Å for O and 0.3 Å for Ga", "hse06_gap_eV": 4.17, "r2scan_rvv10_gap_without_spin_orbit_coupling_eV": 2.97, "spin_orbit_coupling_included": true, "bare_ionisation_energy_eV": 8.14, "bare_electron_affinity_eV": 3.97}, "film": {"formula": "Al", "space_group": "Fm-3m", "lattice_lengths_A": [3.978, 3.978, 3.978], "face": "(100)", "cells_in_the_ending": 1, "outer_planes_before_relaxing": "Al, Al at 2.0 Å", "note": "The lattice lengths are the unstrained crystal's, and the bare levels the strained film's.", "bare_work_function_eV": 4.34}, "fit": "9 cells of Al(100) on 4 of Ga₂O₃(100), with [01-1] along [021], in 70.6 Å² and 214 atoms; the film is strained by +1.9% and −2.7% in the plane and +0.7% along its normal", "values": {"electron_barrier_eV": -0.05, "hole_barrier_eV": 4.22, "work_of_separation_J_per_m2": 0.64, "shortest_distance_across_A": 1.87, "interface_dipole_eV": 0.42}, "standard_errors": {"electron_barrier_eV": 0.2, "hole_barrier_eV": 0.2, "interface_dipole_eV": 0.2}, "definitions": {"electron_barrier_eV": "The substrate's conduction edge less the Fermi level.", "hole_barrier_eV": "The Fermi level less the substrate's valence edge.", "work_of_separation_J_per_m2": "The energy to part the interface into two relaxed slabs, with the film still strained.", "shortest_distance_across_A": "The shortest distance between an atom of the substrate and one of the film.", "interface_dipole_eV": "How far joining raises the film's levels against the substrate's, from where a common vacuum level puts them.", "standard_errors": "Rough allowances for tied endings, a field in a slab, charge in r²SCAN's bands or a semimetal's gap on the k-mesh. They aren't statistical, and leave out the method's own error."}, "search": ["the learned potential PET-MAD, with D3's dispersion, relaxed 32 placings, and has a work of separation of 0.81 J/m² for this one", "Ga₂O₃ ends, before relaxing and in one cell of its face, in GaO₂, Ga at 1.0 Å, O₂ at 2.1 Å"], "other_endings": [], "bonding": "shortest distance across 1.87 Å (Al–O, the film's atom first); contacts within 1.17 times their covalent radii and 0.7 Å of both atoms' shortest: Al–O 8.5 per nm² at 1.87–2.10 Å, Al–Ga 2.8 per nm² at 2.49 Å", "structure": {"cell_A": [[6.079, 5.807, 0.0], [-6.079, 5.807, 0.0], [0.0, 0.0, 48.0]], "symbols": "O O Ga Ga O O Ga Ga O O O O Ga Ga O O Ga Ga O O O O Ga Ga O O Ga Ga O O O O Ga Ga O O Ga Ga O O O O Ga Ga O O Ga Ga O O O O Ga Ga O O Ga Ga O O O O Ga Ga O O Ga Ga O O O O Ga Ga O O Ga Ga O O O O Ga Ga O O Ga Ga O O O O Ga Ga O O Ga Ga O O O O Ga Ga O O Ga Ga O O O O Ga Ga O O Ga Ga O O O O Ga Ga O O Ga Ga O O O O Ga Ga O O Ga Ga O O O O Ga Ga O O Ga Ga O O O O Ga Ga O O Ga Ga O O Al Al Al Al Al Al Al Al Al Al Al Al Al Al Al Al Al Al Al Al Al Al Al Al Al Al Al Al Al Al Al Al Al Al Al Al Al Al Al Al Al Al Al Al Al Al Al Al Al Al Al Al Al Al", "substrate_atoms": 160, "positions_from_the_learned_potential_A": [[-1.52, 7.03, 6.91], [4.56, 4.52, 6.93], [3.04, 5.78, 7.19], [-1.52, 8.67, 7.79], [-3.04, 8.66, 8.85], [-3.04, 5.8, 9.08], [4.56, 5.77, 10.09], [-0.0, 8.76, 10.8], [-1.52, 9.96, 10.93], [-1.52, 7.38, 11.0], [-3.04, 8.56, 12.82], [-0.0, 5.95, 12.91], [-1.52, 7.16, 12.99], [3.04, 4.34, 13.8], [-1.52, 10.11, 14.84], [-1.52, 7.29, 14.92], [-3.04, 7.25, 15.96], [4.56, 4.43, 16.77], [3.04, 5.64, 16.85], [3.04, 3.03, 16.93], [-1.52, 10.01, 18.76], [-1.52, 7.41, 18.85], [-3.04, 8.62, 18.93], [4.56, 5.8, 19.74], [3.04, 5.76, 20.78], [3.04, 2.94, 20.86], [-1.52, 8.71, 21.9], [-0.0, 5.89, 22.71], [-1.52, 7.1, 22.79], [4.56, 4.49, 22.88], [3.04, 5.63, 24.74], [-0.02, 8.85, 24.79], [-1.52, 10.05, 24.83], [-3.04, 7.24, 25.8], [-1.51, 7.24, 26.91], [-1.47, 10.08, 26.8], [3.04, 4.37, 27.71], [-1.51, 7.13, 28.86], [2.97, 2.99, 28.96], [-2.95, 5.68, 28.97], [-4.56, 7.03, 6.91], [1.52, 4.52, 6.93], [-0.0, 5.78, 7.19], [1.52, 2.87, 7.79], [-0.0, 2.85, 8.85], [-0.0, 11.61, 9.08], [1.52, 5.77, 10.09], [3.04, 2.96, 10.8], [1.52, 4.15, 10.93], [1.52, 1.57, 11.0], [0.0, 2.75, 12.82], [-3.04, 5.95, 12.91], [-4.56, 7.16, 12.99], [0.0, 4.34, 13.8], [1.52, 4.3, 14.84], [1.52, 1.48, 14.92], [0.0, 1.44, 15.96], [1.52, 4.43, 16.77], [0.0, 5.64, 16.85], [-0.0, 3.03, 16.93], [1.52, 4.21, 18.76], [1.52, 1.6, 18.85], [0.0, 2.81, 18.93], [1.52, 5.8, 19.74], [-0.0, 5.76, 20.78], [-0.0, 2.94, 20.86], [1.52, 2.9, 21.9], [-3.04, 5.89, 22.71], [-4.56, 7.1, 22.79], [1.52, 4.49, 22.88], [-0.02, 5.66, 24.72], [3.04, 3.02, 24.89], [1.52, 4.24, 24.82], [0.07, 1.44, 25.66], [-4.57, 7.24, 26.91], [1.48, 4.3, 26.77], [0.0, 4.36, 27.82], [1.49, 1.57, 28.85], [-0.23, 2.85, 28.93], [5.74, 5.78, 29.02], [1.52, 7.03, 6.91], [-4.56, 4.52, 6.93], [-0.0, 11.58, 7.19], [1.52, 8.67, 7.79], [-0.0, 8.66, 8.85], [-0.0, 5.8, 9.08], [-4.56, 5.77, 10.09], [-3.04, 2.96, 10.8], [1.52, 9.96, 10.93], [1.52, 7.38, 11.0], [-0.0, 8.56, 12.82], [3.04, 5.95, 12.91], [1.52, 7.16, 12.99], [0.0, 10.15, 13.8], [1.52, 10.11, 14.84], [1.52, 7.29, 14.92], [-0.0, 7.25, 15.96], [-4.56, 4.43, 16.77], [0.0, 11.45, 16.85], [-0.0, 8.84, 16.93], [1.52, 10.01, 18.76], [1.52, 7.41, 18.85], [0.0, 8.62, 18.93], [-4.56, 5.8, 19.74], [-0.0, 11.56, 20.78], [-0.0, 8.75, 20.86], [1.52, 8.71, 21.9], [3.04, 5.89, 22.71], [1.52, 7.1, 22.79], [-4.56, 4.49, 22.88], [0.02, 11.46, 24.72], [-3.04, 3.09, 24.87], [1.5, 10.08, 24.83], [-0.08, 7.25, 25.65], [1.47, 7.22, 26.63], [-4.61, 4.48, 26.79], [0.0, 10.16, 27.86], [1.6, 7.27, 28.51], [0.34, 8.71, 29.0], [0.24, 5.84, 28.96], [4.56, 7.03, 6.91], [-1.52, 4.52, 6.93], [-3.04, 5.78, 7.19], [-1.52, 2.87, 7.79], [3.04, 8.66, 8.85], [3.04, 5.8, 9.08], [-1.52, 5.77, 10.09], [-0.0, 2.96, 10.8], [-1.52, 4.15, 10.93], [-1.52, 1.57, 11.0], [3.04, 8.56, 12.82], [-0.0, 0.14, 12.91], [4.56, 7.16, 12.99], [-3.04, 4.34, 13.8], [-1.52, 4.3, 14.84], [-1.52, 1.48, 14.92], [3.04, 7.25, 15.96], [-1.52, 4.43, 16.77], [-3.04, 5.64, 16.85], [-3.04, 3.03, 16.93], [-1.52, 4.21, 18.76], [-1.52, 1.6, 18.85], [3.04, 8.62, 18.93], [-1.52, 5.8, 19.74], [-3.04, 5.76, 20.78], [-3.04, 2.94, 20.86], [-1.52, 2.9, 21.9], [-0.0, 0.08, 22.71], [4.56, 7.1, 22.79], [-1.52, 4.49, 22.88], [-3.04, 5.69, 24.78], [0.02, 3.03, 24.79], [-1.5, 4.27, 24.82], [3.04, 7.24, 25.63], [4.61, 7.19, 26.65], [-1.47, 4.46, 26.76], [-3.04, 4.33, 27.69], [4.47, 7.23, 28.54], [3.06, 8.52, 28.5], [3.01, 5.97, 28.59], [-3.02, 3.37, 41.09], [1.03, 9.18, 39.05], [-3.02, 3.37, 37.03], [1.02, 9.18, 35.0], [-3.01, 3.35, 33.05], [0.95, 9.05, 30.8], [-0.99, 5.31, 41.09], [-3.02, 5.31, 39.05], [-0.99, 5.31, 37.03], [-3.02, 5.3, 35.03], [-1.02, 5.23, 32.92], [-3.0, 5.06, 30.78], [1.03, 7.24, 41.09], [-0.99, 7.25, 39.05], [1.03, 7.25, 37.03], [-0.97, 7.24, 35.0], [0.99, 7.25, 32.99], [-1.2, 7.29, 31.31], [-0.99, 1.44, 41.09], [3.06, 7.25, 39.05], [-0.99, 1.44, 37.03], [3.06, 7.24, 35.04], [-0.96, 1.43, 33.0], [3.05, 7.27, 31.15], [1.03, 3.37, 41.09], [-0.99, 3.37, 39.05], [1.03, 3.37, 37.03], [-0.99, 3.38, 35.0], [1.05, 3.45, 32.93], [-0.87, 3.21, 30.8], [3.06, 5.31, 41.09], [1.03, 5.31, 39.05], [3.06, 5.31, 37.03], [1.03, 5.31, 34.99], [3.05, 5.34, 33.01], [0.89, 5.46, 30.81], [-5.04, 5.31, 41.09], [5.08, 5.31, 39.05], [-5.05, 5.31, 37.03], [5.09, 5.32, 35.0], [-5.02, 5.21, 32.95], [5.15, 5.43, 30.82], [-3.02, 7.24, 41.09], [1.03, 1.44, 39.05], [-3.02, 7.25, 37.03], [1.01, 1.44, 35.0], [-3.02, 7.25, 33.15], [1.23, 1.39, 31.31], [-0.99, 9.18, 41.09], [3.06, 3.37, 39.05], [-0.99, 9.18, 37.03], [3.06, 3.39, 35.02], [-1.02, 9.28, 32.95], [3.03, 3.59, 30.78]], "relaxed_positions_A": [[-1.52, 7.03, 6.91], [4.56, 4.52, 6.93], [3.04, 5.78, 7.19], [-1.52, 8.67, 7.79], [-3.04, 8.66, 8.85], [-3.04, 5.8, 9.08], [4.56, 5.77, 10.09], [-0.0, 8.76, 10.8], [-1.52, 9.96, 10.93], [-1.52, 7.38, 11.0], [-3.04, 8.56, 12.82], [0.0, 5.95, 12.91], [-1.52, 7.16, 12.99], [3.04, 4.34, 13.8], [-1.52, 10.11, 14.84], [-1.52, 7.29, 14.92], [-3.04, 7.25, 15.96], [4.56, 4.43, 16.77], [3.04, 5.64, 16.85], [3.04, 3.03, 16.93], [-1.52, 10.01, 18.76], [-1.52, 7.41, 18.85], [-3.04, 8.62, 18.93], [4.56, 5.8, 19.74], [3.04, 5.76, 20.78], [3.04, 2.94, 20.86], [-1.52, 8.71, 21.9], [0.0, 5.89, 22.71], [-1.52, 7.1, 22.79], [4.56, 4.49, 22.88], [3.05, 5.64, 24.72], [-0.02, 8.84, 24.76], [-1.52, 10.05, 24.86], [-3.04, 7.24, 25.81], [-1.52, 7.21, 26.91], [-1.47, 10.05, 26.79], [3.04, 4.4, 27.71], [-1.48, 6.98, 28.89], [2.83, 3.15, 29.04], [-2.82, 5.53, 29.04], [-4.56, 7.03, 6.91], [1.52, 4.52, 6.93], [-0.0, 5.78, 7.19], [1.52, 2.87, 7.79], [-0.0, 2.85, 8.85], [-0.0, 11.61, 9.08], [1.52, 5.77, 10.09], [3.04, 2.96, 10.8], [1.52, 4.15, 10.93], [1.52, 1.57, 11.0], [0.0, 2.75, 12.82], [-3.04, 5.95, 12.91], [-4.56, 7.16, 12.99], [0.0, 4.34, 13.8], [1.52, 4.3, 14.84], [1.52, 1.48, 14.92], [0.0, 1.44, 15.96], [1.52, 4.43, 16.77], [0.0, 5.64, 16.85], [0.0, 3.03, 16.93], [1.52, 4.21, 18.76], [1.52, 1.6, 18.85], [0.0, 2.81, 18.93], [1.52, 5.8, 19.74], [0.0, 5.76, 20.78], [0.0, 2.94, 20.86], [1.52, 2.9, 21.9], [-3.04, 5.89, 22.71], [-4.56, 7.1, 22.79], [1.52, 4.49, 22.88], [-0.02, 5.66, 24.69], [3.05, 3.01, 24.84], [1.53, 4.23, 24.83], [0.09, 1.44, 25.68], [-4.56, 7.27, 26.9], [1.49, 4.31, 26.74], [0.0, 4.35, 27.79], [1.48, 1.71, 28.88], [-0.23, 2.86, 28.88], [5.64, 5.72, 29.06], [1.52, 7.03, 6.91], [-4.56, 4.52, 6.93], [-0.0, 11.58, 7.19], [1.52, 8.67, 7.79], [-0.0, 8.66, 8.85], [-0.0, 5.8, 9.08], [-4.56, 5.77, 10.09], [-3.04, 2.96, 10.8], [1.52, 9.96, 10.93], [1.52, 7.38, 11.0], [0.0, 8.56, 12.82], [3.04, 5.95, 12.91], [1.52, 7.16, 12.99], [0.0, 10.15, 13.8], [1.52, 10.11, 14.84], [1.52, 7.29, 14.92], [0.0, 7.25, 15.96], [-4.56, 4.43, 16.77], [0.0, 11.45, 16.85], [0.0, 8.84, 16.93], [1.52, 10.01, 18.76], [1.52, 7.41, 18.85], [0.0, 8.62, 18.93], [-4.56, 5.8, 19.74], [0.0, 11.56, 20.78], [0.0, 8.75, 20.86], [1.52, 8.71, 21.9], [3.04, 5.89, 22.71], [1.52, 7.1, 22.79], [-4.56, 4.49, 22.88], [0.02, 11.47, 24.7], [-3.04, 3.07, 24.83], [1.5, 10.07, 24.86], [-0.09, 7.25, 25.67], [1.45, 7.24, 26.64], [-4.61, 4.5, 26.78], [0.0, 10.16, 27.89], [1.6, 7.28, 28.54], [0.45, 8.78, 29.03], [0.25, 5.82, 28.91], [4.56, 7.03, 6.91], [-1.52, 4.52, 6.93], [-3.04, 5.78, 7.19], [-1.52, 2.87, 7.79], [3.04, 8.66, 8.85], [3.04, 5.8, 9.08], [-1.52, 5.77, 10.09], [-0.0, 2.96, 10.8], [-1.52, 4.15, 10.93], [-1.52, 1.57, 11.0], [3.04, 8.56, 12.82], [0.0, 0.14, 12.91], [4.56, 7.16, 12.99], [-3.04, 4.34, 13.8], [-1.52, 4.3, 14.84], [-1.52, 1.48, 14.92], [3.04, 7.25, 15.96], [-1.52, 4.43, 16.77], [-3.04, 5.64, 16.85], [-3.04, 3.03, 16.93], [-1.52, 4.21, 18.76], [-1.52, 1.6, 18.85], [3.04, 8.62, 18.93], [-1.52, 5.8, 19.74], [-3.04, 5.76, 20.78], [-3.04, 2.94, 20.86], [-1.52, 2.9, 21.9], [0.0, 0.08, 22.71], [4.56, 7.1, 22.79], [-1.52, 4.49, 22.88], [-3.05, 5.69, 24.74], [0.02, 3.02, 24.75], [-1.5, 4.25, 24.84], [3.04, 7.25, 25.69], [4.63, 7.17, 26.64], [-1.48, 4.45, 26.73], [-3.04, 4.31, 27.69], [4.48, 7.22, 28.55], [3.08, 8.49, 28.43], [3.0, 6.0, 28.51], [-3.03, 3.37, 41.05], [1.02, 9.18, 39.01], [-3.03, 3.37, 36.99], [1.02, 9.18, 34.96], [-3.01, 3.33, 33.01], [0.95, 9.04, 30.85], [-1.0, 5.31, 41.05], [-3.03, 5.31, 39.01], [-1.0, 5.31, 36.99], [-3.03, 5.28, 34.95], [-1.03, 5.23, 32.93], [-2.98, 5.09, 30.86], [1.03, 7.24, 41.05], [-1.0, 7.24, 39.01], [1.02, 7.24, 36.99], [-0.99, 7.25, 34.92], [1.0, 7.26, 33.01], [-1.18, 7.32, 31.33], [-1.0, 1.44, 41.05], [3.05, 7.24, 39.01], [-1.0, 1.44, 36.99], [3.05, 7.24, 34.98], [-0.97, 1.42, 33.02], [3.05, 7.25, 31.13], [1.03, 3.37, 41.05], [-1.0, 3.37, 39.01], [1.02, 3.37, 36.99], [-0.99, 3.38, 34.95], [1.05, 3.46, 32.94], [-0.85, 3.18, 30.86], [3.05, 5.31, 41.05], [1.02, 5.31, 39.01], [3.05, 5.31, 36.99], [1.01, 5.31, 34.95], [3.03, 5.35, 32.99], [0.86, 5.5, 30.86], [-5.05, 5.31, 41.05], [5.08, 5.31, 39.01], [-5.05, 5.31, 36.99], [5.08, 5.31, 34.96], [-5.02, 5.19, 32.96], [5.14, 5.44, 30.87], [-3.03, 7.24, 41.05], [1.02, 1.44, 39.01], [-3.03, 7.24, 36.99], [1.01, 1.44, 34.92], [-3.03, 7.25, 33.1], [1.2, 1.36, 31.33], [-1.0, 9.18, 41.05], [3.05, 3.37, 39.01], [-1.0, 9.18, 36.99], [3.05, 3.4, 34.95], [-1.04, 9.3, 32.96], [3.0, 3.58, 30.86]], "largest_force_eV_per_A": 0.035}, "notes_on_the_results": {"known_limit": "Against measurements of liquid metals on crystals with a gap, this method's works of separation did worse than predicting no change. They are those of ideal, clean faces, and can be many times the measured ones, above all on diamond, SiC and nitrides. Our DFT code often warns that a k-mesh, which is shifted off Γ, lacks the crystal's symmetry. For 107 bulk crystals with that warning, the HSE06 gaps were within 0.1 eV of VASP's. Its effect on the slabs is untested. ", "warnings": ["The Fermi level has reached r²SCAN's own conduction band, whose carriers hold it back, so the barriers are less sure. The edges are read just behind the relaxed atoms.", "A negative barrier's size isn't reliable, since the edges were corrected after the charge had settled, and the k-mesh misses the band's extremum. It means that there is little or no barrier, and that the other is about the gap."]}, "run_times": ["structure search with the learned potential PET-MAD and D3 (214 atoms): 507 s on 16 vCPUs (AMD EPYC).", "r²SCAN+rVV10 potentials and edges of a bulk crystal in our DFT code (10 atoms): 6 s on 16 vCPUs (AMD EPYC).", "HSE06 band edges of a bulk crystal in our DFT code (10 atoms): 10 s on 16 vCPUs (AMD EPYC).", "r²SCAN+rVV10 relaxation of a slab in our DFT code, 3 runs (54 to 214 atoms): 33 to 257 s each on 16 vCPUs (AMD EPYC).", "r²SCAN+rVV10 single point of a slab in our DFT code, 3 runs (54 to 214 atoms): 22 to 429 s each on 16 vCPUs (AMD EPYC, Intel Xeon)."]}